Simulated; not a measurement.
{"subject": "Segregation of N to the Σ3 (111)[1-10] symmetric tilt boundary of W (bcc)", "series": ["Guests at the Σ3 (111)[1-10] symmetric tilt boundary of W (bcc), in which the guest changes", "N at the grain boundaries of W (bcc), in which the boundary changes", "N at the Σ3 (111)[1-10] symmetric tilt boundary of bcc metals, in which the host changes"], "method": "Plane-wave PAW r²SCAN, at a cutoff of 510 eV, with no spin–orbit coupling, zero-point energy or entropy. The periodic cell has 120 sites and one guest for every 0.70 nm² of the boundary, 9.0 Å from its images. Its size is fixed, and its second boundary, whose atoms are held, is 14.1 Å away. The learned potential PET-MAD proposed forms at the boundary from 39 starts. r²SCAN relaxed 4 of those forms, mostly the likeliest to be lowest. The perfect crystal, in a cell of 128 sites, was searched likewise. The starts had the guest both on sites and in holes, and an atom that it replaces goes to the perfect crystal. A guest beside a vacancy wasn't tried, and a large one may lie lower there. Relaxations ran to 0.015 eV/Å, looser than the program's default, on 6 k-points with a Gaussian smearing of 0.25 eV. Each energy is a single point on 30 k-points, at a smearing of 0.15 eV, with a search for lower electronic states, extrapolated to no smearing. In those the program solves a few k-points and interpolates to the rest, which isn't its default, and the search's trials take a coarser mesh. The other cells' meshes are about as dense. The other methods are such single points on r²SCAN's lowest structures, scaled to their own volume of W: PBEsol (480 eV, lengths × 0.9952) and RPBE (480 eV, lengths × 1.0091). Neighbours are an element's atoms up to 1.25 times as far as its nearest. A segregation energy is a form's energy less that of the guest's lowest form in the perfect crystal, so a negative one means that the boundary binds it. Whether the guest would dissolve or precipitate isn't tested.", "known_errors": "In our tests on 14 cases in metals, twice the area moved the lowest segregation energy by 0.04 eV on average (6% of the mean size, and at most 0.20 eV), and the change in the work of separation by 0.05 eV on average (5% of the mean size, and at most 0.39 eV). Harder searches on other potentials found a form over 0.05 eV lower, in the bulk or at the boundary, in none of 40 random cases, and on the faces in 1 of 40.", "lab_check": "This sort missed its lab check, of segregation energies in metals. Differences between guests' enthalpies in one metal were off by 0.43 eV, or 139% of their measured size. The median of three of our higher-energy boundaries stood for a polycrystal. Ours is the lowest site's energy at 0 K, while a measurement is made hot, and averages over many sites.", "clean_boundary": {"method": "r²SCAN", "crystal": "bcc", "sigma": 3, "disorientation_deg": 60.0, "energy_J_m2": 2.584, "excess_volume_A": 0.36, "work_of_separation_J_m2": 5.09, "roomiest_hole_radius_A": 2.16, "roomiest_hole_radius_in_the_bulk_A": 1.77, "repeat_in_coincidence_cells": 1, "found_by": "A search of 3,312 trials on interatomic potentials, ranked by the learned PET-MAD, varied the grains' slide, the boundary's number of atoms and its repeat, at the crystal's composition. r²SCAN relaxed the lowest candidates, and this is the lowest of those that ended soundly, or the simplest that ties with it. Another form lies within 3% of its energy."}, "in_the_perfect_crystal": [{"form": "interstitial", "r²SCAN": {"nearest_site_of_the_clean_cell_A": 1.58, "guest_to_neighbours_A": {"W": [1.91, 1.91, 2.21, 2.21, 2.21, 2.21]}, "guest_Voronoi_volume_A3": 9.4, "largest_move_of_the_host_A": 0.33, "guest_Bader_charge_e": -1.66}}, {"form": "in place of W", "r²SCAN": {"site_without_the_guest": {"neighbours": "14 W at a mean 2.92 Å", "Voronoi_volume_A3": 15.9}, "guest_off_that_site_A": 1.36, "guest_to_neighbours_A": {"W": [2.04, 2.14, 2.14, 2.14, 2.14]}, "guest_Voronoi_volume_A3": 13.1, "largest_move_of_the_host_A": 0.23, "guest_Bader_charge_e": -1.5, "above_the_lowest_eV": 0.93}}], "at_the_boundary": [{"form": "interstitial, on the plane", "such_places_per_nm2": 17.25, "r²SCAN": {"nearest_site_of_the_clean_cell_A": 2.04, "guest_to_neighbours_A": {"W": [2.14, 2.14, 2.14, 2.14, 2.21, 2.21]}, "guest_Voronoi_volume_A3": 10.8, "largest_move_of_the_host_A": 0.1, "guest_Bader_charge_e": -1.59, "segregation_energy_eV": -3.28}}, {"form": "interstitial, 2.7 Å from the plane", "such_places_per_nm2": 34.49, "r²SCAN": {"nearest_site_of_the_clean_cell_A": 1.2, "guest_to_neighbours_A": {"W": [2.12, 2.14, 2.18, 2.18, 2.19, 2.19]}, "guest_Voronoi_volume_A3": 10.9, "largest_move_of_the_host_A": 1.2, "guest_Bader_charge_e": -1.58, "segregation_energy_eV": -2.72}}, {"form": "interstitial, 1.2 Å from the plane", "such_places_per_nm2": 34.49, "r²SCAN": {"nearest_site_of_the_clean_cell_A": 1.62, "guest_to_neighbours_A": {"W": [1.94, 1.95, 2.09, 2.15, 2.15]}, "guest_Voronoi_volume_A3": 11.1, "largest_move_of_the_host_A": 0.33, "guest_Bader_charge_e": -1.55, "segregation_energy_eV": -2.17}}, {"form": "in place of W, 1.2 Å from the plane (the tightest site)", "such_places_per_nm2": 11.5, "r²SCAN": {"site_without_the_guest": {"neighbours": "11 W at a mean 2.82 Å", "Voronoi_volume_A3": 16.0}, "guest_off_that_site_A": 1.11, "guest_to_neighbours_A": {"W": [2.07, 2.11, 2.11, 2.16, 2.22]}, "guest_Voronoi_volume_A3": 11.8, "largest_move_of_the_host_A": 0.59, "guest_Bader_charge_e": -1.55, "segregation_energy_eV": -1.39}}], "lowest_form": {"segregation_energy_eV": {"r²SCAN": -3.28, "PBEsol": -3.17, "RPBE": -2.97}, "agreement": "The methods agree on the sign. In r²SCAN, PBEsol and RPBE the boundary binds the guest. They span 0.31 eV, or 9% of the largest."}, "cohesion": {"method": "The cell is parted at the weakest cut that was found for the clean boundary (others may be as weak) by 13 Å of vacuum, with a dipole correction, and relaxed. The change in the work of separation is the guest's energy on the faces less that in its lowest form at the boundary (Rice and Wang's measure), so a positive one strengthens it and a negative one embrittles it. This is ideal brittle parting, with no plasticity, and it matters only as far as the guest gathers there. r²SCAN relaxed 3 of the potential's forms on the faces.", "lab_check": "This sort passed its lab check, of the sign of a guest's effect on cohesion in metals. Most of those measurements are loose, and the size of the change is unchecked.", "with_the_guest_in_its_lowest_form_on_or_just_under_either_face": {"form": "added, 0.4 Å beyond the outermost plane of a face", "r²SCAN": {"guest_to_neighbours_A": {"W": [2.03, 2.08, 2.08, 2.15]}, "largest_move_of_the_host_A": 0.22, "guest_Bader_charge_e": -1.45, "change_in_work_function_eV": -0.12, "segregation_energy_eV": -3.08}, "change_in_work_of_separation_eV_per_guest": {"r²SCAN": 0.2, "PBEsol": 0.24, "RPBE": 0.0}, "at_this_coverage": {"r²SCAN": {"J_m2": 0.05, "percent_of_the_clean_work": 0.9}}, "agreement": "In r²SCAN and PBEsol it raises the work of separation of the boundary. In RPBE the value is within 0.05 eV of zero. They span 0.24 eV, or 100% of the largest."}, "with_the_guest_left_where_that_cut_finds_it": {"form": "added, 0.4 Å beyond the outermost plane of a face", "r²SCAN": {"guest_to_neighbours_A": {"W": [2.03, 2.08, 2.08, 2.15]}, "largest_move_of_the_host_A": 0.22, "guest_Bader_charge_e": -1.45, "change_in_work_function_eV": -0.11, "segregation_energy_eV": -3.01}, "change_in_work_of_separation_eV_per_guest": {"r²SCAN": 0.27, "PBEsol": 0.3, "RPBE": 0.05}, "at_this_coverage": {"r²SCAN": {"J_m2": 0.06, "percent_of_the_clean_work": 1.2}}, "agreement": "In r²SCAN and PBEsol it raises the work of this parting, which isn't the easiest. In RPBE the value is within 0.05 eV of zero. They span 0.25 eV, or 83% of the largest."}}, "structure": {"about": "The lowest form at the boundary, relaxed in r²SCAN, in Å, from the guest outwards. The boundary is normal to z.", "cell": [[8.963, 0.0, 0.0], [4.482, 7.762, 0.0], [0.0, 0.0, 28.16]], "atoms": "N 0.00 0.00 0.00; W 0.00 1.72 -1.28; W 0.00 1.72 1.28; W 0.00 -0.97 1.91; W 0.00 -0.97 -1.91; W -2.19 0.24 0.00; W 2.19 0.24 0.00; W -2.26 -2.31 -1.24; W 2.26 -2.31 1.24; W 2.26 -2.31 -1.24; W -2.26 -2.31 1.24; W 0.00 -3.59 0.00; W -2.24 0.31 -2.90; W 2.24 0.31 2.90; W 2.24 0.31 -2.90; W -2.24 0.31 2.90; W 2.24 2.90 2.00; W -2.24 2.90 -2.00; W -2.25 2.90 2.00; W 2.25 2.90 -2.00; W 0.00 1.60 -3.87; W 0.00 1.60 3.87; W 0.00 -3.57 2.90; W 0.00 -3.57 -2.90; W 0.00 -0.98 4.75; W 0.00 -0.98 -4.75; W 4.48 1.58 1.24; W 4.48 1.58 -1.24; W 2.22 -2.27 3.86; W -2.22 -2.27 -3.86; W 2.22 -2.27 -3.86; W -2.22 -2.27 3.86; W -4.48 -0.99 -2.00; W -4.48 -0.99 2.00; W -4.48 -3.55 0.00; W 2.24 2.90 4.75; W -2.24 2.90 -4.75; W 2.24 2.90 -4.75; W -2.24 2.90 4.75; W -2.24 0.32 -5.66; W 2.24 0.32 5.66; W 2.24 0.32 -5.66; W -2.24 0.32 5.66; W 4.48 1.61 3.86; W 4.48 1.61 -3.86; W -4.48 -3.55 -2.92; W -4.48 -3.55 2.92; W -4.48 -0.97 -4.75; W -4.48 -0.97 4.75; W 0.00 -3.56 -5.66; W 0.00 -3.56 5.66; W 0.00 1.62 -6.59; W 0.00 1.62 6.59; W -2.24 -2.27 -6.59; W 2.24 -2.27 6.59; W 2.24 -2.27 -6.59; W -2.24 -2.27 6.59; W 0.00 -0.97 -7.49; W 0.00 -0.97 7.49; W -4.48 -3.56 -5.66; W -4.48 -3.56 5.66; W 4.48 1.61 6.59; W 4.48 1.61 -6.59; W 2.24 2.91 7.49; W -2.24 2.91 -7.49; W 2.24 2.91 -7.49; W -2.24 2.91 7.49; W 2.24 0.32 8.42; W -2.24 0.32 -8.42; W 2.24 0.32 -8.42; W -2.24 0.32 8.42; W -4.48 -0.97 -7.49; W -4.48 -0.97 7.49; W 0.00 -3.56 -8.42; W 0.00 -3.56 8.42; W 0.00 1.61 -9.33; W 0.00 1.61 9.33; W 2.24 -2.27 9.33; W -2.24 -2.27 -9.33; W 2.24 -2.27 -9.33; W -2.24 -2.27 9.33; W -4.48 -3.56 -8.42; W -4.48 -3.56 8.42; W 0.00 -0.97 10.22; W 0.00 -0.97 -10.22; W 4.48 1.62 9.33; W 4.48 1.62 -9.33; W 2.24 2.91 10.22; W -2.24 2.91 -10.22; W 2.24 2.91 -10.22; W -2.24 2.91 10.22; W -4.48 -0.97 -10.22; W -4.48 -0.97 10.22; W 2.24 0.32 11.18; W 2.24 0.32 -11.18; W -2.24 0.32 -11.18; W -2.24 0.32 11.18; W 0.00 -3.56 -11.18; W 0.00 -3.56 11.18; W 0.00 1.62 -12.08; W 0.00 1.62 12.08; W 2.24 -2.26 -12.08; W 2.24 -2.26 12.08; W -2.24 -2.26 -12.08; W -2.24 -2.26 12.08; W -4.48 -3.56 -11.18; W -4.48 -3.56 11.18; W 0.00 -0.97 -12.84; W 0.00 -0.97 12.84; W 4.48 1.62 -12.08; W 4.48 1.62 12.08; W 2.24 2.91 -12.84; W 2.24 2.91 12.84; W -2.24 2.91 -12.84; W -2.24 2.91 12.84; W -4.48 -0.97 -12.84; W -4.48 -0.97 12.84; W -2.24 0.33 -14.08; W 2.24 0.33 -14.08; W 0.00 -3.56 -14.08; W -4.48 -3.56 -14.08"}, "run_times": ["relaxations with the learned potential PET-MAD, which propose the guest's sites, 4 runs (120 to 128 atoms): 81 to 107 s each on 16 vCPUs (AMD EPYC, Intel Xeon).", "r²SCAN relaxation, 12 runs (120 to 129 atoms): 126 to 2,068 s each on 8 vCPUs (AMD EPYC, AMD EPYC 9755, Intel Xeon).", "r²SCAN single point, with a search for lower electronic states, in the DFT code, 3 runs (128 to 129 atoms): 486 to 1,321 s each on 16 vCPUs (AMD EPYC, Intel Xeon).", "PBEsol stresses of the perfect crystal, for its lattice, in the DFT code (1 atoms): 4 s on 16 vCPUs (AMD EPYC).", "PBEsol single point, with a search for lower electronic states, in the DFT code, 6 runs (120 to 129 atoms): 17 to 52 s each on one H100.", "PBEsol single point, with a search for lower electronic states, in the DFT code (128 atoms): 142 s on 16 vCPUs (Intel Xeon).", "RPBE stresses of the perfect crystal, for its lattice, in the DFT code (1 atoms): 5 s on 16 vCPUs (AMD EPYC).", "RPBE single point, with a search for lower electronic states, in the DFT code, 7 runs (120 to 129 atoms): 15 to 39 s each on one H100.", "r²SCAN single point, with a search for lower electronic states, in the DFT code (120 atoms): 55 s on one H200.", "r²SCAN single point, with a search for lower electronic states, in the DFT code, 7 runs (120 to 121 atoms): 46 to 79 s each on one H100.", "r²SCAN relaxation, 4 runs (120 to 121 atoms): 15 to 24 s each on one H100."]}